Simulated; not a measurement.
{"material": "R-3 MgPSe₃(0001) on R-3c LaAlO₃(0001)", "family": "junctions of semiconductors and insulators", "design": {"substrate": "LaAlO3", "film": "MgPSe3", "fit": 1}, "method": "One abrupt interface between two stoichiometric slabs in vacuum, at 0 K, with the film strained to the substrate. Each crystal was relaxed beforehand in r²SCAN+rVV10 in VASP. The learned potential PET-MAD ranked its faces and endings, and with D3 chose the arrangement, and but for a ferromagnet set the film's thinning and inner displacements and each slab's far face, which DFT holds as they are. r²SCAN+rVV10 in our DFT code (PAW, 480 eV, dipole correction) relaxed up to 6 Å on each side of the interface, and the same atoms of each slab alone, for up to three pairs of endings. The values are those of the pair with the highest work of separation less what its two cuts cost in the potential. Band edges are those of the unstrained bulk crystals in HSE06, plus any spin–orbit shift from r²SCAN in VASP, lined up by the atoms' potentials in each slab's middle, and followed to the interface along any field there.", "check_against_measurements": {"summary": "The valence offsets were compared with published measurements on 103 pairs, whatever face was measured, and the conduction offsets on 40, many of them derived from measured gaps. They were 0.91 and 0.93 eV off (root mean square). Half of the valence offsets were within 0.38 eV, but 19 missed by over 1 eV, and the worst by 3.9 eV. Sorted afterwards, those with a face that is said to be made neutral by a partly filled plane, or with a warning of a field, did no better than predicting no change, and those with a gap of over 6 eV were about 1.2 eV off. The work and the dipole are unchecked. About a fifth of the library was added after this comparison: most of its magnets, ordered alloys and semimetals, every crystal of over 24 atoms, and those with Pr, Nd or a noble gas.", "properties": {"valence offset": {"bar": "missed, with a mean error in a change of 0.92 eV, against a bar of 0.35 and 1.76 for predicting no change", "least_change_taken_as_resolved": "0.95 eV"}, "conduction offset": {"bar": "missed, with a mean error in a change of 0.70 eV, against a bar of 0.35 and 1.42 for predicting no change", "least_change_taken_as_resolved": "0.95 eV"}}}, "known_limit": "Our DFT code often warns that a k-mesh, which is shifted off Γ, lacks the crystal's symmetry. For 107 bulk crystals with that warning, the HSE06 gaps were within 0.1 eV of VASP's. Its effect on the slabs is untested.", "warnings": ["LaAlO₃'s bare levels, and so the dipole, are those of its partly filled plane, and may be far from a real surface's.", "Nothing tests whether the two crystals would react, or whether this interface could be grown. Other faces, endings or oxygen contents can give very different values."], "substrate": {"formula": "LaAlO3", "space_group": "R-3c", "lattice_lengths_A": [5.35, 5.35, 13.066], "face": "(0001)", "cells_in_the_ending": 2, "outer_planes_before_relaxing": "LaO₃, Al₂ at 1.1 Å, La₂O₆ at 2.2 Å", "hse06_gap_eV": 5.24, "spin_orbit_coupling_included": true, "bare_ionisation_energy_eV": 7.07, "bare_electron_affinity_eV": 1.82}, "film": {"formula": "MgPSe3", "space_group": "R-3", "lattice_lengths_A": [6.392, 6.392, 20.19], "face": "(0001)", "cells_in_the_ending": 1, "outer_planes_before_relaxing": "Se₃, P at 0.6 Å, Mg₂ at 1.7 Å, P at 2.8 Å", "hse06_gap_eV": 3.0, "spin_orbit_coupling_included": true, "bare_ionisation_energy_eV": 6.46, "bare_electron_affinity_eV": 3.46}, "fit": "3 cells of MgPSe₃(0001) on 4 of LaAlO₃(0001), with [1-100] along [11-20], in 99.1 Å² and 270 atoms; the film is strained by −3.4% and −3.4% in the plane and +2.4% along its normal", "values": {"valence_offset_eV": 0.61, "conduction_offset_eV": -1.63, "work_of_separation_J_per_m2": 0.3, "shortest_distance_across_A": 3.13, "interface_dipole_eV": 0.01, "alignment": "straddling (type I), with the lower conduction edge in MgPSe₃ and the higher valence edge in MgPSe₃"}, "standard_errors": {}, "definitions": {"valence_offset_eV": "The film's valence edge less the substrate's.", "conduction_offset_eV": "The film's conduction edge less the substrate's.", "work_of_separation_J_per_m2": "The energy to part the interface into two relaxed slabs, with the film still strained.", "shortest_distance_across_A": "The shortest distance between an atom of the substrate and one of the film.", "interface_dipole_eV": "How far joining raises the film's levels against the substrate's, from where a common vacuum level puts them."}, "search": ["the learned potential PET-MAD, with D3's dispersion, relaxed 32 placings, and has a work of separation of 0.41 J/m² for this one", "LaAlO₃(0001) is made neutral by a partly filled outer plane, and ends, before relaxing and in 2 cells of its face, in LaO₃, Al₂ at 1.1 Å, La₂O₆ at 2.2 Å", "MgPSe₃ ends, before relaxing and in one cell of its face, in Se₃, P at 0.6 Å, Mg₂ at 1.7 Å, P at 2.8 Å"], "other_endings": [], "bonding": "shortest distance across 3.13 Å (Se–O, the film's atom first); contacts within 1.17 times their covalent radii and 0.7 Å of both atoms' shortest: Se–La 5.0 per nm² at 3.21–3.76 Å, P–La 1.0 per nm² at 3.62 Å", "structure": {"cell_A": [[-10.699, 0.0, 0.0], [5.35, -9.266, 0.0], [0.0, 0.0, 53.76]], "symbols": "La O O O Al Al La O O O La O O O Al Al La O O O La O O O Al Al La O O O La O O O Al Al La O O O La O O O Al Al La O O O La O O O Al Al La O O O La O O O Al Al La O O O La O O O Al Al La O O O La O O O Al Al O O La O La O O O Al Al La O O O La O O O Al Al La O O O La O O O Al Al La O O O La O O O Al Al La O O O La O O O Al Al La O O O La O O O Al Al La O O O La O O O Al Al La O O O La O O O Al Al La O O O La O O O Al Al O O La O Se Se Se P Mg Mg P Se Se Se Se Se Se P Mg Mg P Se Se Se Se Se Se P Mg Mg P Se Se Se Se Se Se P Mg Mg P Se Se Se Se Se Se P Mg Mg P Se Se Se Se Se Se P Mg Mg P Se Se Se Se Se Se P Mg Mg P Se Se Se Se Se Se P Mg Mg P Se Se Se Se Se Se P Mg Mg P Se Se Se", "substrate_atoms": 180, "positions_from_the_learned_potential_A": [[-5.33, -2.93, 7.16], [-6.63, -4.9, 7.46], [-3.92, -5.58, 7.32], [-3.28, -2.03, 6.9], [-0.04, -6.23, 8.44], [-5.38, -5.93, 8.34], [-7.98, -4.64, 9.32], [-1.47, -6.82, 9.36], [-4.11, -7.17, 9.3], [-5.1, -4.64, 9.57], [-2.71, -4.64, 9.4], [-9.33, -2.22, 9.32], [-1.44, -2.46, 9.29], [0.15, -4.67, 9.24], [-2.7, -7.7, 10.48], [0.02, -3.1, 10.29], [-2.63, -1.51, 11.58], [-6.63, -3.95, 11.56], [-3.93, -3.63, 11.59], [-2.88, -6.12, 11.49], [-5.4, -6.22, 11.53], [-1.27, -3.99, 11.48], [1.37, -3.77, 11.52], [-0.12, -1.54, 11.48], [-8.02, -4.63, 12.6], [-2.69, -4.62, 12.61], [-2.67, -7.72, 13.7], [1.26, -5.27, 13.7], [-1.41, -5.54, 13.7], [-2.52, -3.09, 13.7], [-0.0, -3.09, 13.7], [-4.09, -5.27, 13.7], [-6.76, -5.54, 13.7], [-5.2, -7.72, 13.7], [-0.0, -6.18, 14.78], [-5.35, -6.18, 14.78], [-0.0, -0.0, 15.87], [-3.94, -2.45, 15.87], [-1.26, -2.19, 15.87], [-0.15, -4.63, 15.87], [-2.67, -4.63, 15.87], [1.41, -2.45, 15.87], [-3.94, -6.82, 15.87], [-5.5, -4.63, 15.87], [-2.67, -7.72, 16.96], [-0.0, -3.09, 16.96], [-0.0, -6.18, 18.05], [-4.09, -8.36, 18.05], [1.26, -3.99, 18.05], [0.15, -1.54, 18.05], [-5.35, -6.18, 18.05], [-1.41, -3.73, 18.05], [-4.09, -3.99, 18.05], [-2.52, -6.18, 18.05], [2.67, -4.63, 19.14], [-2.67, -4.63, 19.14], [-2.67, -7.72, 20.23], [-1.26, -0.9, 20.23], [-6.61, -5.27, 20.23], [-5.5, -7.72, 20.23], [-0.0, -3.09, 20.23], [-3.94, -5.54, 20.23], [-1.26, -5.27, 20.23], [-2.83, -3.09, 20.23], [0.01, -6.2, 21.33], [-5.35, -6.18, 21.34], [-7.98, -4.59, 22.4], [-1.41, -6.83, 22.44], [-4.05, -7.05, 22.41], [-5.22, -4.63, 22.44], [-2.71, -4.66, 22.36], [1.28, -2.23, 22.35], [-1.42, -2.57, 22.32], [0.2, -4.7, 22.44], [-5.37, -3.08, 23.64], [0.03, -3.11, 23.45], [-2.63, -1.53, 24.54], [-6.72, -3.96, 24.6], [-3.91, -3.71, 24.63], [-2.83, -6.14, 24.68], [-5.4, -6.17, 24.63], [-1.21, -3.98, 24.56], [1.45, -3.63, 24.61], [-0.25, -1.51, 24.3], [2.68, -4.88, 25.56], [-2.64, -4.58, 25.48], [1.19, -5.27, 26.54], [-2.11, -4.16, 27.03], [-0.03, -3.24, 26.89], [-6.79, -5.91, 26.44], [-2.65, -7.56, 7.16], [-9.3, -0.27, 7.46], [-6.59, -0.94, 7.32], [-0.6, -6.67, 6.9], [-2.71, -1.59, 8.44], [-8.06, -1.29, 8.34], [-10.66, -0.0, 9.32], [-4.15, -2.18, 9.36], [-6.78, -2.53, 9.3], [-7.77, -0.01, 9.57], [-5.39, -0.01, 9.4], [-6.66, -6.85, 9.32], [1.24, -7.09, 9.29], [-2.52, -0.04, 9.24], [-5.38, -3.07, 10.48], [2.7, -7.73, 10.29], [0.04, -6.15, 11.58], [-3.96, -8.58, 11.56], [-1.26, -8.26, 11.59], [-5.56, -1.49, 11.49], [-8.07, -1.58, 11.53], [1.41, -8.62, 11.48], [4.05, -8.4, 11.52], [2.55, -6.18, 11.48], [-5.35, -9.26, 12.6], [-0.01, -9.25, 12.61], [-5.35, -3.09, 13.7], [-1.41, -0.64, 13.7], [-4.09, -0.9, 13.7], [0.15, -7.72, 13.7], [2.67, -7.72, 13.7], [-6.76, -0.64, 13.7], [-9.44, -0.9, 13.7], [-7.87, -3.09, 13.7], [-2.67, -1.54, 14.78], [-8.02, -1.54, 14.78], [2.67, -4.63, 15.87], [-1.26, -7.08, 15.87], [1.41, -6.82, 15.87], [-2.83, -0.0, 15.87], [-5.35, -0.0, 15.87], [4.09, -7.08, 15.87], [-6.61, -2.19, 15.87], [-8.17, -0.0, 15.87], [-5.35, -3.09, 16.96], [2.67, -7.72, 16.96], [-2.67, -1.54, 18.05], [-6.76, -3.73, 18.05], [3.94, -8.62, 18.05], [2.83, -6.18, 18.05], [-8.02, -1.54, 18.05], [1.26, -8.36, 18.05], [-1.41, -8.62, 18.05], [-5.2, -1.54, 18.05], [-0.0, -0.0, 19.14], [-5.35, -0.0, 19.14], [-5.35, -3.09, 20.23], [1.41, -5.54, 20.23], [-9.29, -0.64, 20.23], [-8.17, -3.09, 20.23], [2.67, -7.72, 20.23], [-6.61, -0.9, 20.23], [-3.94, -0.64, 20.23], [-0.15, -7.72, 20.23], [-2.66, -1.57, 21.33], [-8.02, -1.55, 21.33], [-5.3, -9.22, 22.39], [-4.09, -2.19, 22.44], [-6.72, -2.41, 22.4], [-7.9, -0.0, 22.45], [-5.38, -0.03, 22.36], [3.96, -6.87, 22.36], [1.26, -7.2, 22.32], [-2.46, -0.06, 22.44], [-2.7, -7.71, 23.64], [2.7, -7.74, 23.45], [0.04, -6.16, 24.54], [-4.04, -8.59, 24.6], [-1.24, -8.35, 24.64], [-5.5, -1.51, 24.69], [-8.07, -1.54, 24.62], [1.46, -8.63, 24.55], [4.11, -8.27, 24.64], [2.41, -6.14, 24.31], [0.02, -0.26, 25.56], [0.04, -9.21, 25.48], [-1.45, -0.66, 26.56], [0.58, -8.77, 27.03], [2.66, -7.9, 26.89], [-9.44, -1.29, 26.44], [0.74, -2.48, 46.86], [4.29, -8.62, 46.86], [-2.87, -2.47, 46.86], [-1.06, -1.44, 46.22], [-2.85, -4.53, 45.11], [-4.63, -1.44, 45.1], [-1.06, -1.44, 44.0], [-2.87, -0.39, 43.36], [-1.07, -3.52, 43.36], [-9.96, -0.4, 43.36], [-2.83, -2.48, 40.02], [-4.61, -5.53, 40.02], [-1.08, -5.55, 40.02], [-4.63, -1.43, 39.38], [-1.06, -1.43, 38.29], [-2.84, -4.52, 38.25], [0.72, -4.52, 37.16], [-1.07, -3.47, 36.52], [-9.99, -0.42, 36.52], [-2.82, -0.4, 36.52], [-1.08, -5.6, 33.14], [-2.89, -2.46, 33.14], [-4.67, -5.57, 33.11], [-2.86, -4.53, 32.48], [0.75, -4.54, 31.52], [-1.05, -1.39, 31.56], [-2.88, -4.54, 30.25], [-4.64, -3.47, 29.57], [-2.82, -6.61, 29.59], [-1.01, -3.44, 29.88], [0.74, -8.66, 46.86], [-1.06, -5.53, 46.86], [-2.87, -8.65, 46.86], [-1.06, -7.61, 46.22], [-8.2, -1.44, 45.11], [-4.63, -7.62, 45.1], [-1.06, -7.62, 44.0], [-2.87, -6.57, 43.36], [-6.42, -0.43, 43.36], [0.74, -6.58, 43.36], [-2.83, -8.66, 40.02], [0.74, -2.44, 40.02], [-6.43, -2.46, 40.02], [-4.63, -7.61, 39.38], [-1.06, -7.61, 38.29], [-8.19, -1.43, 38.25], [-4.63, -1.43, 37.16], [-6.42, -0.38, 36.52], [0.71, -6.6, 36.52], [-2.82, -6.58, 36.52], [-6.39, -2.48, 33.13], [-2.82, -8.62, 33.14], [0.73, -2.47, 33.22], [-8.19, -1.44, 32.51], [-4.67, -1.44, 31.38], [-1.07, -7.64, 31.37], [-8.2, -1.42, 30.28], [-10.04, -0.42, 29.69], [-8.24, -3.52, 29.64], [-6.42, -0.4, 29.56], [-4.61, -5.57, 46.86], [-6.41, -2.44, 46.86], [2.48, -5.56, 46.86], [-6.41, -4.53, 46.22], [2.5, -7.62, 45.11], [0.72, -4.53, 45.1], [-6.41, -4.53, 44.0], [-8.21, -3.48, 43.36], [-6.42, -6.61, 43.36], [-4.61, -3.49, 43.36], [2.52, -5.57, 40.02], [0.74, -8.62, 40.02], [4.26, -8.64, 40.02], [0.72, -4.52, 39.38], [-6.41, -4.52, 38.29], [2.51, -7.61, 38.25], [-4.63, -7.61, 37.16], [-6.42, -6.56, 36.52], [-4.64, -3.51, 36.52], [-8.17, -3.49, 36.52], [4.33, -8.62, 33.24], [2.55, -5.51, 33.2], [0.68, -8.66, 33.18], [2.51, -7.61, 32.63], [-4.6, -7.62, 31.41], [-6.39, -4.5, 31.37], [2.51, -7.61, 30.43], [0.74, -6.57, 29.72], [-2.81, -0.41, 29.76], [-6.4, -6.61, 29.69]], "relaxed_positions_A": [[-5.33, -2.93, 7.16], [-6.63, -4.9, 7.46], [-3.92, -5.58, 7.32], [-3.28, -2.03, 6.9], [-0.04, -6.23, 8.44], [-5.38, -5.93, 8.34], [-7.98, -4.64, 9.32], [-1.47, -6.82, 9.36], [-4.11, -7.17, 9.3], [-5.1, -4.64, 9.57], [-2.71, -4.64, 9.4], [-9.33, -2.22, 9.32], [-1.44, -2.46, 9.29], [0.15, -4.67, 9.24], [-2.7, -7.7, 10.48], [0.02, -3.1, 10.29], [-2.63, -1.51, 11.58], [-6.63, -3.95, 11.56], [-3.93, -3.63, 11.59], [-2.88, -6.12, 11.49], [-5.4, -6.22, 11.53], [-1.27, -3.99, 11.48], [1.37, -3.77, 11.52], [-0.12, -1.54, 11.48], [-8.02, -4.63, 12.6], [-2.69, -4.62, 12.61], [-2.67, -7.72, 13.7], [1.26, -5.27, 13.7], [-1.41, -5.54, 13.7], [-2.52, -3.09, 13.7], [0.0, -3.09, 13.7], [-4.09, -5.27, 13.7], [-6.76, -5.54, 13.7], [-5.2, -7.72, 13.7], [0.0, -6.18, 14.78], [-5.35, -6.18, 14.78], [0.0, 0.0, 15.87], [-3.94, -2.45, 15.87], [-1.26, -2.19, 15.87], [-0.15, -4.63, 15.87], [-2.67, -4.63, 15.87], [1.41, -2.45, 15.87], [-3.94, -6.82, 15.87], [-5.5, -4.63, 15.87], [-2.67, -7.72, 16.96], [0.0, -3.09, 16.96], [0.0, -6.18, 18.05], [-4.09, -8.36, 18.05], [1.26, -3.99, 18.05], [0.15, -1.54, 18.05], [-5.35, -6.18, 18.05], [-1.41, -3.73, 18.05], [-4.09, -3.99, 18.05], [-2.52, -6.18, 18.05], [2.67, -4.63, 19.14], [-2.67, -4.63, 19.14], [-2.67, -7.72, 20.23], [-1.26, -0.9, 20.23], [-6.61, -5.27, 20.23], [-5.5, -7.72, 20.23], [0.0, -3.09, 20.23], [-3.94, -5.54, 20.23], [-1.26, -5.27, 20.23], [-2.83, -3.09, 20.23], [0.01, -6.2, 21.33], [-5.35, -6.18, 21.33], [-7.98, -4.6, 22.39], [-1.41, -6.82, 22.45], [-4.05, -7.05, 22.42], [-5.23, -4.64, 22.46], [-2.71, -4.66, 22.36], [1.28, -2.23, 22.37], [-1.42, -2.57, 22.34], [0.21, -4.7, 22.46], [-5.37, -3.08, 23.64], [0.03, -3.11, 23.46], [-2.64, -1.54, 24.55], [-6.72, -3.96, 24.6], [-3.91, -3.73, 24.63], [-2.82, -6.15, 24.7], [-5.39, -6.17, 24.62], [-1.21, -3.99, 24.58], [1.44, -3.64, 24.64], [-0.25, -1.52, 24.34], [2.68, -4.88, 25.57], [-2.64, -4.58, 25.5], [1.21, -5.27, 26.57], [-2.13, -4.13, 27.04], [-0.01, -3.23, 26.84], [-6.78, -5.89, 26.46], [-2.65, -7.56, 7.16], [-9.3, -0.27, 7.46], [-6.59, -0.94, 7.32], [-0.6, -6.67, 6.9], [-2.71, -1.59, 8.44], [-8.06, -1.29, 8.34], [-10.66, -0.0, 9.32], [-4.15, -2.18, 9.36], [-6.78, -2.53, 9.3], [-7.77, -0.01, 9.57], [-5.39, -0.01, 9.4], [-6.66, -6.85, 9.32], [1.24, -7.09, 9.29], [-2.52, -0.04, 9.24], [-5.38, -3.07, 10.48], [2.7, -7.73, 10.29], [0.04, -6.15, 11.58], [-3.96, -8.58, 11.56], [-1.26, -8.26, 11.59], [-5.56, -1.49, 11.49], [-8.07, -1.58, 11.53], [1.41, -8.62, 11.48], [4.05, -8.4, 11.52], [2.55, -6.18, 11.48], [-5.35, -9.26, 12.6], [-0.01, -9.25, 12.61], [-5.35, -3.09, 13.7], [-1.41, -0.64, 13.7], [-4.09, -0.9, 13.7], [0.15, -7.72, 13.7], [2.67, -7.72, 13.7], [-6.76, -0.64, 13.7], [-9.44, -0.9, 13.7], [-7.87, -3.09, 13.7], [-2.67, -1.54, 14.78], [-8.02, -1.54, 14.78], [2.67, -4.63, 15.87], [-1.26, -7.08, 15.87], [1.41, -6.82, 15.87], [-2.83, 0.0, 15.87], [-5.35, 0.0, 15.87], [4.09, -7.08, 15.87], [-6.61, -2.19, 15.87], [-8.17, 0.0, 15.87], [-5.35, -3.09, 16.96], [2.67, -7.72, 16.96], [-2.67, -1.54, 18.05], [-6.76, -3.73, 18.05], [3.94, -8.62, 18.05], [2.83, -6.18, 18.05], [-8.02, -1.54, 18.05], [1.26, -8.36, 18.05], [-1.41, -8.62, 18.05], [-5.2, -1.54, 18.05], [0.0, 0.0, 19.14], [-5.35, 0.0, 19.14], [-5.35, -3.09, 20.23], [1.41, -5.54, 20.23], [-9.29, -0.64, 20.23], [-8.17, -3.09, 20.23], [2.67, -7.72, 20.23], [-6.61, -0.9, 20.23], [-3.94, -0.64, 20.23], [-0.15, -7.72, 20.23], [-2.66, -1.57, 21.33], [-8.02, -1.55, 21.33], [-5.3, -9.23, 22.39], [-4.09, -2.19, 22.46], [-6.72, -2.41, 22.42], [-7.9, -0.0, 22.46], [-5.38, -0.03, 22.36], [3.96, -6.86, 22.37], [1.26, -7.2, 22.34], [-2.46, -0.07, 22.46], [-2.7, -7.71, 23.64], [2.7, -7.74, 23.46], [0.03, -6.17, 24.55], [-4.04, -8.59, 24.61], [-1.24, -8.36, 24.64], [-5.49, -1.51, 24.71], [-8.05, -1.54, 24.62], [1.47, -8.63, 24.58], [4.11, -8.27, 24.65], [2.42, -6.15, 24.34], [0.02, -0.25, 25.58], [0.04, -9.21, 25.5], [-1.44, -0.65, 26.58], [0.56, -8.74, 27.05], [2.67, -7.86, 26.84], [-9.43, -1.27, 26.47], [0.74, -2.48, 46.89], [4.29, -8.62, 46.89], [-2.87, -2.48, 46.89], [-1.07, -1.44, 46.25], [-2.85, -4.53, 45.14], [-4.63, -1.44, 45.13], [-1.07, -1.44, 44.03], [-2.87, -0.4, 43.39], [-1.07, -3.52, 43.39], [-9.96, -0.4, 43.39], [-2.83, -2.48, 40.05], [-4.61, -5.53, 40.05], [-1.09, -5.55, 40.05], [-4.63, -1.43, 39.41], [-1.06, -1.43, 38.31], [-2.84, -4.52, 38.28], [0.72, -4.52, 37.19], [-1.07, -3.47, 36.55], [-9.99, -0.42, 36.55], [-2.82, -0.4, 36.55], [-1.08, -5.59, 33.18], [-2.89, -2.45, 33.18], [-4.67, -5.55, 33.15], [-2.86, -4.52, 32.5], [0.74, -4.53, 31.53], [-1.05, -1.39, 31.56], [-2.87, -4.52, 30.26], [-4.65, -3.45, 29.61], [-2.83, -6.59, 29.62], [-1.0, -3.43, 29.89], [0.74, -8.66, 46.89], [-1.06, -5.53, 46.89], [-2.87, -8.65, 46.89], [-1.07, -7.62, 46.25], [-8.2, -1.44, 45.14], [-4.63, -7.62, 45.13], [-1.07, -7.62, 44.03], [-2.87, -6.57, 43.39], [-6.42, -0.43, 43.39], [0.74, -6.58, 43.39], [-2.83, -8.66, 40.05], [0.74, -2.44, 40.05], [-6.44, -2.46, 40.05], [-4.63, -7.61, 39.41], [-1.06, -7.61, 38.31], [-8.19, -1.43, 38.28], [-4.63, -1.43, 37.19], [-6.42, -0.38, 36.55], [0.71, -6.6, 36.55], [-2.82, -6.58, 36.55], [-6.39, -2.47, 33.15], [-2.82, -8.61, 33.17], [0.72, -2.46, 33.25], [-8.2, -1.43, 32.54], [-4.67, -1.43, 31.39], [-1.07, -7.62, 31.38], [-8.2, -1.41, 30.3], [-10.04, -0.39, 29.72], [-8.24, -3.5, 29.66], [-6.42, -0.39, 29.58], [-4.61, -5.57, 46.89], [-6.41, -2.44, 46.89], [2.48, -5.56, 46.89], [-6.42, -4.53, 46.25], [2.5, -7.62, 45.14], [0.72, -4.53, 45.13], [-6.42, -4.53, 44.03], [-8.22, -3.48, 43.39], [-6.42, -6.61, 43.39], [-4.61, -3.49, 43.39], [2.52, -5.57, 40.05], [0.74, -8.62, 40.05], [4.26, -8.64, 40.05], [0.72, -4.52, 39.41], [-6.41, -4.52, 38.31], [2.51, -7.61, 38.28], [-4.63, -7.61, 37.19], [-6.42, -6.56, 36.55], [-4.64, -3.51, 36.55], [-8.17, -3.49, 36.55], [4.33, -8.62, 33.28], [2.54, -5.5, 33.24], [0.68, -8.64, 33.21], [2.51, -7.6, 32.66], [-4.6, -7.61, 31.43], [-6.4, -4.49, 31.39], [2.5, -7.6, 30.45], [0.73, -6.56, 29.74], [-2.82, -0.41, 29.77], [-6.41, -6.59, 29.72]], "largest_force_eV_per_A": 0.026}, "run_times": ["structure search with the learned potential PET-MAD and D3 (270 atoms): 1,077 s on 16 vCPUs (AMD EPYC).", "r²SCAN+rVV10 potentials and edges of a bulk crystal in our DFT code, 2 runs (10 atoms): 7 to 9 s each on 16 vCPUs (AMD EPYC, Intel Xeon).", "HSE06 band edges of a bulk crystal in our DFT code, 2 runs (10 atoms): 6 to 19 s each on 16 vCPUs (AMD EPYC, Intel Xeon).", "r²SCAN+rVV10 relaxation of a slab in our DFT code, 3 runs (90 to 270 atoms): 117 to 1,276 s each on 16 vCPUs (AMD EPYC, Intel Xeon).", "r²SCAN+rVV10 single point of a slab in our DFT code, 3 runs (90 to 270 atoms): 46 to 291 s each on 16 vCPUs (AMD EPYC, Intel Xeon)."]}